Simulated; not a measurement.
{"property": "nucleation of a metal on a surface: a small cluster", "metal": "W", "atoms": 3, "substrate": "Si₀.₅Ge₀.₅(100)-(2×1), with one H on each dimer atom", "series": ["W clusters on Si₀.₅Ge₀.₅(100)-(2×1), with one H on each dimer atom, by the number of atoms", "Clusters of 3 atoms on Si₀.₅Ge₀.₅(100)-(2×1), with one H on each dimer atom, by the metal", "Clusters of 3 W atoms, by the substrate"], "slab": "The slab was cut from the bulk crystal, with 7 atomic layers and an H-capped back. The lowest 2 layers and their H are held. Its cell has 80 atoms. The alloy is one random arrangement, with each layer half Ge and every dimer Si–Ge, whereas Ge gathers at a real face.", "method": "Plane-wave PAW DFT, with a dipole correction, a 2×2 k-mesh shifted off Γ and 0.03 eV of Gaussian smearing, from which the energies are extrapolated to none. r²SCAN+rVV10 (cutoff 510 eV) chose the structures. PBEsol (510 eV) and rev-vdW-DF2 (510 eV) relaxed those again wherever they give a value, with no wider search. All are on r²SCAN+rVV10's lattice. In the DFT code each final energy had a search for lower electronic states with collinear spins, which doesn't try every magnetic order. There is no spin–orbit, zero-point or thermal term, and no vibrations were calculated. The free atom is in each method's lowest state, which needn't be the real atom's.", "search": "The learned potentials PET-MAD-S v1.6.0 and PET-OMat-S v1.0.0 (with D3) and a third one relaxed 530 random, grown and altered starts, and any that split or came within 4.3 Å of its periodic image was dropped. r²SCAN+rVV10 at 450 eV on a 1×1 k-mesh shifted off Γ began to relax 9 of their low structures, and went on with 4, of which 1 had the full settings. A potential also chose some of the relaxations' steps, but every structure here ends on DFT's own forces (at most 0.06 eV/Å, or 0.08 in the other relaxed methods).", "definitions": "On the learned potentials most of this metal's clusters break bonds of this surface, so flat and heaped ones aren't compared. The energies are of the lowest structure that was met by relaxing clusters onto the surface, and include any reaction, so the binding against free atoms is only a lower bound. A positive binding is a gain.", "known_errors": "This method missed our own marks against measurements. In r²SCAN+rVV10, dimers' binding on metals had a median error of 47% (0.09 eV; always guessing the measured median gives 34%), too strong in 6 of 14, with the right sign in 10 of 11 changes over 0.1 eV. Lone atoms' binding, nearly all on metals, had a median error of 26% (0.53 eV; always guessing the measured median gives 15%), too strong in 21 of 26, with the right sign in 48 of 62 changes over 0.1 eV. Whether the flat cluster of six is the lower gave the observed wetting in 50 of 59 pairs, and wrongly said 'wets' in 9 and 'does not wet' in 0, while guessing that metals alone are wetted gets 50. No nitride, silica or passivated face was among these. A search of twice the effort from another seed, on 5 random pairs of this sort, ended over 0.1 eV lower for 3 of 10 structures and as much higher for 1 (by at most 0.6 eV, or 4% of that one's binding against free atoms).", "doubts": ["Some of these results are doubtful; see the notes after them."], "energies_eV": {"energy per atom over the bulk metal": {"r²SCAN+rVV10": 2.58, "PBEsol": 2.24, "rev-vdW-DF2": 2.36}, "binding per atom, against free atoms": {"r²SCAN+rVV10": 5.78, "PBEsol": 6.9, "rev-vdW-DF2": 6.37}}, "structures_in_r²SCAN+rVV10": {"surface_cell_ang": [[11.07, 0.0], [0.0, 11.07]], "lowest": {"shape": "planar", "distances_between_neighbours_ang": [2.46, 2.61, 2.62], "each_atom's_nearest_in_the_slab_ang": ["H 1.72, H 1.86, H 1.87, Si 2.52, Ge 2.57, Si 2.65", "H 1.72, H 1.87, H 1.91, Si 2.49, Ge 2.56, Si 2.64", "Si 2.49, Si 2.69, Si 2.70, Si 2.70, Ge 2.85"], "heights_over_the_clean_slab's_highest_atom_but_H_ang": [1.05, 1.01, -0.72], "slab_bonds_parted": {"Ge–H": 2, "H–Si": 2}, "largest_move_of_a_slab_atom_but_H_ang": 0.24, "bader_charge_e": 2.12, "atoms'_Hirshfeld_moments_muB": [0.0, 0.0, 0.0], "moment_of_the_cell_muB": 0.0, "highest_filled_and_lowest_empty_level_on_the_mesh_from_the_vacuum_eV": [-4.63, -4.22], "binding_within_the_cluster_lifted_off_and_frozen_eV": 6.45, "binding_of_that_frozen_cluster_to_the_slab_eV": 10.88, "distance_to_its_periodic_image_ang": 9.3, "atoms_from_its_middle_ang": ["W 0.53 -1.21 0.60", "W -1.23 0.50 0.57", "W 0.70 0.71 -1.17"], "nearest_slab_atoms_ang": ["H -0.93 1.67 1.79", "H 1.60 -0.88 1.91", "H -1.30 -1.39 0.32", "H -0.46 -0.44 1.98", "Si -0.35 -0.36 -3.15", "Si -0.98 2.72 -0.55", "Si 0.18 -3.53 -0.33", "Ge -3.63 0.15 -0.25", "Ge 2.88 -0.96 -0.42", "Si -1.87 0.99 -1.95", "Si 1.08 -1.85 -1.91", "Ge 2.48 2.38 -3.01", "Ge 0.97 3.76 -1.61", "Si 3.84 0.91 -1.65", "Ge 1.05 1.01 -4.53"]}}, "lone_adatom": {"in_r²SCAN+rVV10": {"each_atom's_nearest_in_the_slab_ang": ["H 1.68, H 1.69, H 1.71, Si 2.33, Ge 2.50, Ge 2.53"], "heights_over_the_clean_slab's_highest_atom_but_H_ang": [1.1], "slab_bonds_parted": {"Ge–H": 2, "H–Si": 1}, "largest_move_of_a_slab_atom_but_H_ang": 0.28, "atoms'_Hirshfeld_moments_muB": [0.0], "moment_of_the_cell_muB": 0.0, "highest_filled_and_lowest_empty_level_on_the_mesh_from_the_vacuum_eV": [-5.6, -4.1]}}, "free_atom's_unpaired_electrons": {"r²SCAN+rVV10": 6.0, "PBEsol": 6.0, "rev-vdW-DF2": 6.0, "HSE06+D3(BJ)": 6.0}, "bulk_metal_cohesive_energy_eV": {"r²SCAN+rVV10": 8.35, "PBEsol": 9.14, "rev-vdW-DF2": 8.73}, "clean_slab_in_r²SCAN+rVV10": {"band_edges_from_the_vacuum_on_a_2x2_mesh_through_Gamma_eV": [-5.02, -3.58]}, "other_runs": "Those of the lone adatom, the clean slab and the other references are in this pair's record of two atoms, and each smaller cluster's in its own.", "notes_on_the_results": {"doubts": ["An atom of the lowest cluster lies 0.7 Å below the slab's highest atom but H, and so in the surface or a hollow of it.", "The lowest cluster of 2 lies at another depth than this size's, by over 1.5 Å. So a binding that counts from such a one includes a change of place, and can be large and of either sign.", "Where a surface reacts, a wider search often finds a lower lone adatom, and this one has had none. So no binding of a lone adatom, or against one, is given.", "On the learned potentials, bonds of the slab parted under 100% of the clusters of four that were let down on it. Such structures are many, so a lower one may well have been missed, for the lone adatom too."]}, "run_times": ["relaxations with a learned potential, and not DFT, 2 runs (83 atoms): 12 to 30 s each on one shared H100.", "search for a cluster's structures on the learned potential PET-MAD-S v1.6.0 (83 atoms): 1,315 s on 8 vCPUs (AMD EPYC).", "search for a cluster's structures on the learned potential PET-OMat-S v1.0.0 (83 atoms): 1,064 s on 8 vCPUs (AMD EPYC).", "r²SCAN+rVV10 points of a first look at a cluster, in the DFT code, 6 runs (83 atoms): 167 to 899 s each on 8 vCPUs (AMD EPYC, AMD EPYC 9755, Intel Xeon).", "r²SCAN+rVV10 points of a first look at a cluster (first steps chosen on PET-MAD-S v1.6.0, corrected to them), in the DFT code, 2 runs (83 atoms): 234 to 368 s each on 8 vCPUs (AMD EPYC, AMD EPYC 9755).", "r²SCAN+rVV10 points of a first look at a cluster (first steps chosen on PET-OMat-S v1.0.0, corrected to them), in the DFT code (83 atoms): 204 s on 8 vCPUs (AMD EPYC).", "r²SCAN+rVV10 points that relax a cluster (first steps chosen on PET-OMat-S v1.0.0, corrected to them), in the DFT code (83 atoms): 62 s on 8 vCPUs (AMD EPYC).", "r²SCAN+rVV10 points that relax a cluster, in the DFT code (83 atoms): 148 s on 8 vCPUs (AMD EPYC).", "r²SCAN+rVV10 points that relax a cluster (first steps chosen on PET-MAD-S v1.6.0, corrected to them), in the DFT code, 2 runs (83 atoms): 83 to 169 s each on 8 vCPUs (AMD EPYC 9755).", "r²SCAN+rVV10 points that relax a cluster, with the search for lower states (first steps chosen on PET-OMat-S v1.0.0, corrected to them), in the DFT code (83 atoms): 658 s on 16 vCPUs (AMD EPYC).", "PBEsol points that relax a cluster, with the search for lower states (first steps chosen on PET-OMat-S v1.0.0, corrected to them), in the DFT code (83 atoms): 175 s on 16 vCPUs (AMD EPYC).", "rev-vdW-DF2 points that relax a cluster, with the search for lower states (first steps chosen on PET-OMat-S v1.0.0, corrected to them), in the DFT code (83 atoms): 206 s on 16 vCPUs (AMD EPYC).", "r²SCAN+rVV10 single points of a cluster lifted off its slab, with the search for lower states, in the DFT code (3 atoms): 234 s on 8 vCPUs (AMD EPYC)."]}